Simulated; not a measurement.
{"series": "3 layers of WSe₂, stacked as AbA CaC AbA", "what_changes": "the vertical field", "about": "These values are gathered from the members' own records, and the series may have further members that aren't given here. A pair of members is compared in the methods that have both. The methods disagree on it if two put it in opposite orders, each by more than any stated margin, and it's otherwise too close to tell if one is within that margin. Signs are counted likewise. A percentage is null where the mean size is within the margin. Agreement between methods doesn't show that they're right.", "quantities": [{"quantity": "the gap in the stack, in eV", "methods_and_checks": ["Plane-wave PAW DFT in VASP, for free-standing layers with static nuclei, each in its method's own structure. Any values in HSE06 or the RPA are instead single points on the r²SCAN+rVV10 structures. Each layer's type of structure is assumed, and it may never have been made in that form. A stacking's letters are its planes' sites from the bottom, with capitals for the anions and a space between layers. A step is the electrostatic potential in the vacuum above less that below. The response to a field wasn't checked against measurements. The atoms are held."], "members": [{"member": "−2 V/nm", "r²SCAN+rVV10": 1.225, "rev-vdW-DF2": 1.093, "LDA": 1.048, "HSE06": 1.575}, {"member": "−1 V/nm", "r²SCAN+rVV10": 1.343, "rev-vdW-DF2": 1.154, "LDA": 1.092}, {"member": "−0.4 V/nm", "r²SCAN+rVV10": 1.369, "rev-vdW-DF2": 1.173, "LDA": 1.105}, {"member": "0 V/nm", "r²SCAN+rVV10": 1.374, "rev-vdW-DF2": 1.176, "LDA": 1.107, "HSE06": 1.774}, {"member": "+0.4 V/nm", "r²SCAN+rVV10": 1.369, "rev-vdW-DF2": 1.173, "LDA": 1.105}, {"member": "+1 V/nm", "r²SCAN+rVV10": 1.343, "rev-vdW-DF2": 1.154, "LDA": 1.092}, {"member": "+2 V/nm", "r²SCAN+rVV10": 1.225, "rev-vdW-DF2": 1.093, "LDA": 1.048, "HSE06": 1.575}], "agreement": {"margin": 0.003, "all methods": {"on_each_member's_sign": {"agree": 7, "disagree": 0}, "on_each_pair's_order": {"agree": 16, "disagree": 0, "too_close_to_tell": 5}}, "rev-vdW-DF2 against r²SCAN+rVV10": {"on_each_member's_sign": {"agree": 7, "disagree": 0}, "on_each_pair's_order": {"agree": 16, "disagree": 0, "too_close_to_tell": 5}, "mean_difference": -0.176, "mean_absolute_difference_as_percent_of_the_mean_size": 13.3, "mean_absolute_difference_in_changes_between_members_as_percent_of_their_mean_size": 43.8}, "LDA against r²SCAN+rVV10": {"on_each_member's_sign": {"agree": 7, "disagree": 0}, "on_each_pair's_order": {"agree": 16, "disagree": 0, "too_close_to_tell": 5}, "mean_difference": -0.236, "mean_absolute_difference_as_percent_of_the_mean_size": 17.9, "mean_absolute_difference_in_changes_between_members_as_percent_of_their_mean_size": 60.1}, "HSE06 against r²SCAN+rVV10": {"on_each_member's_sign": {"agree": 3, "disagree": 0}, "on_each_pair's_order": {"agree": 2, "disagree": 0, "too_close_to_tell": 1}, "mean_difference": 0.367, "mean_absolute_difference_as_percent_of_the_mean_size": 28.8, "mean_absolute_difference_in_changes_between_members_as_percent_of_their_mean_size": 33.6}}}]}